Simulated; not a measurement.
{"series": "Reactions with SiH2I2 in the gas: exchange of ligands, by its Si–I, at a precursor's acac", "what_changes": "the precursor, which may be a fragment of one or the product of its earlier exchanges, and may never have been made", "about": "These values are gathered from the members' own records, and the series may have further members that aren't given here. A pair of members is compared in the methods that have both. The methods disagree on it if two put it in opposite orders, each by more than any stated margin, and it's otherwise too close to tell if one is within that margin. Signs are counted likewise. A percentage is null where the mean size is within the margin. Agreement between methods doesn't show that they're right.", "quantities": [{"quantity": "the reaction's enthalpy at 298 K, in kJ/mol", "methods_and_checks": ["Single points in def2-TZVPD in PySCF, on ωB97X-D3(BJ) structures (or in a few cases ωB97X-V's) that the learned potential OrbMol-v2 proposed, with harmonic thermal terms. Each is one reaction of free molecules in the gas, which was listed by rule, and the pair may react faster in another way. Against measurements on small molecules, ωB97M-V missed three of our five marks. Its reaction enthalpies are off by 7 kJ/mol on average (8%) in 27 cases with no transition metal, which passed, and by 20 (24%) in 14 with one, which missed. Its 16 rates of abstraction are off threefold on average, which passed. Its 12 other rates are off twentyfold, and their changes between like cases by 106%, which missed. The worst are its only two of transition metals: Ti(NMe2)4 with NH3 is ten million times too slow, for no known reason, and Fe(CO)4 with H2, which changes spin, 20,000 times too fast. Its 20 activation energies are off by 7 kJ/mol (42%), which missed. In that order CCSD(T), which lacks that Ti case, is off by 6%, 16%, elevenfold, eightfold and 21%. Four more cases have no calculated rate. Nearly all the rates are of silanes and germanes, and none is of Mo, W, Ru, Rh or Ir, nor of an exchange between centres, a silylation, an addition to an oxo or a transfer of O."], "members": [{"member": "Co(acac)2 + SiH2I2 → Co(acac)I + SiH2IOC(CH3)(CHC(CH3)(O)) (acac is acetylacetonate, C5H7O2) (Co(acac)2 as a quartet) (Co(acac)I as a quartet)", "ωB97M-V": 15.7, "PW6B95-D3(BJ)": 18.6, "PBE0-D3(BJ)": 22.7, "r²SCAN-D4": 19.0}, {"member": "Cu(acac)2 + SiH2I2 → Cu(acac)I + SiH2IOC(CH3)(CHC(CH3)(O)) (acac is acetylacetonate, C5H7O2)", "note": "Its own record has doubts.", "ωB97M-V": -7.6, "PW6B95-D3(BJ)": -11.4, "PBE0-D3(BJ)": -8.1, "r²SCAN-D4": -11.8}, {"member": "Ir(acac)(CO)2 + SiH2I2 → IrI(CO)2 + SiH2IOC(CH3)(CHC(CH3)(O)) (acac is acetylacetonate, C5H7O2)", "ωB97M-V": 64.3, "PW6B95-D3(BJ)": 59.5, "PBE0-D3(BJ)": 64.7, "r²SCAN-D4": 66.2}, {"member": "Ir(acac)(cod) + SiH2I2 → Ir(cod)I + SiH2IOC(CH3)(CHC(CH3)(O)) (acac is acetylacetonate, C5H7O2) (cod is 1,5-cyclooctadiene, C8H12)", "note": "Its own record has doubts.", "ωB97M-V": 43.8, "PW6B95-D3(BJ)": 35.0, "PBE0-D3(BJ)": 40.3, "r²SCAN-D4": 45.7}, {"member": "MoO2(acac)2 + SiH2I2 → MoO2(acac)I + SiH2IOC(CH3)(CHC(CH3)(O)) (acac is acetylacetonate, C5H7O2)", "note": "Its own record has doubts.", "ωB97M-V": 18.3, "PW6B95-D3(BJ)": 13.8, "PBE0-D3(BJ)": 15.0, "r²SCAN-D4": 21.9}, {"member": "Ni(acac)2 + SiH2I2 → Ni(acac)I + SiH2IOC(CH3)(CHC(CH3)(O)) (acac is acetylacetonate, C5H7O2) (Ni(acac)2 as a triplet) (Ni(acac)I as a triplet)", "note": "Its own record has doubts.", "ωB97M-V": 7.4, "PW6B95-D3(BJ)": 7.1, "PBE0-D3(BJ)": 11.5, "r²SCAN-D4": 8.8}, {"member": "Pt(acac)2 + SiH2I2 → Pt(acac)I + SiH2IOC(CH3)(CHC(CH3)(O)) (acac is acetylacetonate, C5H7O2)", "note": "Its own record has doubts.", "ωB97M-V": 68.1, "PBE0-D3(BJ)": 81.4, "r²SCAN-D4": 98.0}, {"member": "Rh(acac)(cod) + SiH2I2 → Rh(cod)I + SiH2IOC(CH3)(CHC(CH3)(O)) (acac is acetylacetonate, C5H7O2) (cod is 1,5-cyclooctadiene, C8H12)", "ωB97M-V": 25.3, "PW6B95-D3(BJ)": 17.6, "PBE0-D3(BJ)": 22.0, "r²SCAN-D4": 31.3}, {"member": "Ru(acac)2(CO)2 + SiH2I2 → Ru(acac)I(CO)2 + SiH2IOC(CH3)(CHC(CH3)(O)) (acac is acetylacetonate, C5H7O2)", "ωB97M-V": 30.5, "PW6B95-D3(BJ)": 20.2, "PBE0-D3(BJ)": 25.7, "r²SCAN-D4": 42.0}], "agreement": {"margin": 4.0, "all methods": {"on_each_member's_sign": {"agree": 9, "disagree": 0}, "on_each_pair's_order": {"agree": 28, "disagree": 0, "too_close_to_tell": 8}}, "PBE0-D3(BJ) against ωB97M-V": {"on_each_member's_sign": {"agree": 9, "disagree": 0}, "on_each_pair's_order": {"agree": 30, "disagree": 0, "too_close_to_tell": 6}, "mean_difference": 1.04, "mean_absolute_difference_as_percent_of_the_mean_size": 14.3, "mean_absolute_difference_in_changes_between_members_as_percent_of_their_mean_size": 22.6}, "r²SCAN-D4 against ωB97M-V": {"on_each_member's_sign": {"agree": 9, "disagree": 0}, "on_each_pair's_order": {"agree": 33, "disagree": 0, "too_close_to_tell": 3}, "mean_difference": 6.14, "mean_absolute_difference_as_percent_of_the_mean_size": 22.7, "mean_absolute_difference_in_changes_between_members_as_percent_of_their_mean_size": 32.6}, "PW6B95-D3(BJ) against ωB97M-V": {"on_each_member's_sign": {"agree": 8, "disagree": 0}, "on_each_pair's_order": {"agree": 23, "disagree": 0, "too_close_to_tell": 5}, "mean_difference": -4.66, "mean_absolute_difference_as_percent_of_the_mean_size": 20.2, "mean_absolute_difference_in_changes_between_members_as_percent_of_their_mean_size": 19.9}}}, {"quantity": "the enthalpy of the fastest path's highest saddle over the free reactants at 298 K, in kJ/mol", "methods_and_checks": ["Single points in def2-TZVPD in PySCF, on ωB97X-D3(BJ) structures (or in a few cases ωB97X-V's) that the learned potential OrbMol-v2 proposed, with harmonic thermal terms. Each is one reaction of free molecules in the gas, which was listed by rule, and the pair may react faster in another way. Against measurements on small molecules, ωB97M-V missed three of our five marks. Its reaction enthalpies are off by 7 kJ/mol on average (8%) in 27 cases with no transition metal, which passed, and by 20 (24%) in 14 with one, which missed. Its 16 rates of abstraction are off threefold on average, which passed. Its 12 other rates are off twentyfold, and their changes between like cases by 106%, which missed. The worst are its only two of transition metals: Ti(NMe2)4 with NH3 is ten million times too slow, for no known reason, and Fe(CO)4 with H2, which changes spin, 20,000 times too fast. Its 20 activation energies are off by 7 kJ/mol (42%), which missed. In that order CCSD(T), which lacks that Ti case, is off by 6%, 16%, elevenfold, eightfold and 21%. Four more cases have no calculated rate. Nearly all the rates are of silanes and germanes, and none is of Mo, W, Ru, Rh or Ir, nor of an exchange between centres, a silylation, an addition to an oxo or a transfer of O."], "members": [{"member": "Co(acac)2 + SiH2I2 → Co(acac)I + SiH2IOC(CH3)(CHC(CH3)(O)) (acac is acetylacetonate, C5H7O2) (Co(acac)2 as a quartet) (Co(acac)I as a quartet)", "ωB97M-V": 9.3, "PW6B95-D3(BJ)": 3.6, "PBE0-D3(BJ)": 12.0, "r²SCAN-D4": 15.6}, {"member": "Cu(acac)2 + SiH2I2 → Cu(acac)I + SiH2IOC(CH3)(CHC(CH3)(O)) (acac is acetylacetonate, C5H7O2)", "note": "Its own record has doubts.", "ωB97M-V": 26.2, "PW6B95-D3(BJ)": 21.1, "PBE0-D3(BJ)": 28.3, "r²SCAN-D4": 34.6}, {"member": "Ir(acac)(CO)2 + SiH2I2 → IrI(CO)2 + SiH2IOC(CH3)(CHC(CH3)(O)) (acac is acetylacetonate, C5H7O2)", "ωB97M-V": 65.2, "PW6B95-D3(BJ)": 67.2, "PBE0-D3(BJ)": 67.0, "r²SCAN-D4": 75.3}, {"member": "Ir(acac)(cod) + SiH2I2 → Ir(cod)I + SiH2IOC(CH3)(CHC(CH3)(O)) (acac is acetylacetonate, C5H7O2) (cod is 1,5-cyclooctadiene, C8H12)", "note": "Its own record has doubts.", "ωB97M-V": 50.5, "PW6B95-D3(BJ)": 49.7, "PBE0-D3(BJ)": 53.7, "r²SCAN-D4": 66.3}, {"member": "MoO2(acac)2 + SiH2I2 → MoO2(acac)I + SiH2IOC(CH3)(CHC(CH3)(O)) (acac is acetylacetonate, C5H7O2)", "note": "Its own record has doubts.", "ωB97M-V": 25.9, "PW6B95-D3(BJ)": 19.6, "PBE0-D3(BJ)": 22.0, "r²SCAN-D4": 29.8}, {"member": "Ni(acac)2 + SiH2I2 → Ni(acac)I + SiH2IOC(CH3)(CHC(CH3)(O)) (acac is acetylacetonate, C5H7O2) (Ni(acac)2 as a triplet) (Ni(acac)I as a triplet)", "note": "Its own record has doubts.", "ωB97M-V": 3.1, "PW6B95-D3(BJ)": -1.9, "PBE0-D3(BJ)": 8.3, "r²SCAN-D4": 9.2}, {"member": "Pt(acac)2 + SiH2I2 → Pt(acac)I + SiH2IOC(CH3)(CHC(CH3)(O)) (acac is acetylacetonate, C5H7O2)", "note": "Its own record has doubts.", "ωB97M-V": 106.5, "PBE0-D3(BJ)": 109.9, "r²SCAN-D4": 114.6}, {"member": "Rh(acac)(cod) + SiH2I2 → Rh(cod)I + SiH2IOC(CH3)(CHC(CH3)(O)) (acac is acetylacetonate, C5H7O2) (cod is 1,5-cyclooctadiene, C8H12)", "ωB97M-V": 35.0, "PW6B95-D3(BJ)": 33.6, "PBE0-D3(BJ)": 38.9, "r²SCAN-D4": 50.9}, {"member": "Ru(acac)2(CO)2 + SiH2I2 → Ru(acac)I(CO)2 + SiH2IOC(CH3)(CHC(CH3)(O)) (acac is acetylacetonate, C5H7O2)", "ωB97M-V": 55.9, "PW6B95-D3(BJ)": 49.1, "PBE0-D3(BJ)": 56.8, "r²SCAN-D4": 71.2}], "agreement": {"margin": 4.0, "all methods": {"on_each_member's_sign": {"agree": 7, "disagree": 0, "too_close_to_tell": 2}, "on_each_pair's_order": {"agree": 33, "disagree": 0, "too_close_to_tell": 3}}, "PBE0-D3(BJ) against ωB97M-V": {"on_each_member's_sign": {"agree": 8, "disagree": 0, "too_close_to_tell": 1}, "on_each_pair's_order": {"agree": 33, "disagree": 0, "too_close_to_tell": 3}, "mean_difference": 2.14, "mean_absolute_difference_as_percent_of_the_mean_size": 7.2, "mean_absolute_difference_in_changes_between_members_as_percent_of_their_mean_size": 7.5}, "r²SCAN-D4 against ωB97M-V": {"on_each_member's_sign": {"agree": 8, "disagree": 0, "too_close_to_tell": 1}, "on_each_pair's_order": {"agree": 35, "disagree": 0, "too_close_to_tell": 1}, "mean_difference": 9.99, "mean_absolute_difference_as_percent_of_the_mean_size": 23.8, "mean_absolute_difference_in_changes_between_members_as_percent_of_their_mean_size": 14.6}, "PW6B95-D3(BJ) against ωB97M-V": {"on_each_member's_sign": {"agree": 6, "disagree": 0, "too_close_to_tell": 2}, "on_each_pair's_order": {"agree": 26, "disagree": 0, "too_close_to_tell": 2}, "mean_difference": -3.64, "mean_absolute_difference_as_percent_of_the_mean_size": 12.2, "mean_absolute_difference_in_changes_between_members_as_percent_of_their_mean_size": 13.6}}}]}